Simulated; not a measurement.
{"property": "ideal tensile strength", "host": "Mo", "host_structure": "bcc", "load": "tension along [1 0 0]", "guest": "In on 1 of 16 Mo sites", "cell": "Mo15In", "series": ["The ideal strength of bcc Mo in tension along [1 0 0], with a guest on 1 of 16 Mo sites", "The ideal strength of bcc Mo in tension along [1 0 0], by its share of In on Mo sites"], "definition": "The crystal is stretched along [1 0 0], which is z, with its atoms and the other five stresses relaxed. The x axis is along [0 1 0]. The guests form an ordered, neutral superlattice, whether or not so much would dissolve. Its planes of guests can set the peak, so a random solution's strength may be quite different. The ideal strength is the first peak of the true stress against the engineering strain, along a path that keeps the cell's periodicity and the symmetry that the load leaves. It is an upper bound for a crystal with no defects, and real ones usually fail far below it.", "method": "r²SCAN, PBEsol and RPBE each relaxed the crystal and followed its own path, in VASP 6.6.1 (a patched build), in a cell of 16 atoms with 432 k-points and Methfessel–Paxton smearing of 0.2 eV. All values are from plane waves to 600 eV and the PAW datasets Mo_sv_GW and In_d_GW. Stresses were corrected for the basis's Pulay stress. An optimiser of ours relaxed whatever the load's symmetry leaves free, until what was left should change the stress by about 1% or 0.02 GPa, though a point, even the peak, can be some 6% high where the crystal is about to give way. The highest point was then nudged, within that symmetry, and relaxed again more tightly. A fall of under 2% or 0.12 GPa isn't counted as a peak. The peak is the highest calculated point, so its strain can be off by half a step, and its stress can be about 2% low. The runs had no spin, and at the highest stress a start from parallel moments found no lower state. With no load, the cell was also relaxed from a shake, which found nothing over 0.015 eV lower. The pure host's path, on its own usual k-mesh, was tested near its highest stress, and further back if it was unstable there. The test took the phonons by finite displacements (Phonopy), at the 32 wavevectors of a supercell of 32 atoms with 216 k-points, and long waves in every direction from the elastic constants under that stress. It misses instabilities at other wavevectors, and any that has healed by that strain. Wavevectors are in the conventional cell's reciprocal vectors. There is no spin–orbit coupling, zero-point motion or temperature.", "known_errors": "Values of this sort haven't been checked against measurements. In a sample of cases, a finer k-mesh with less smearing moved most peaks by under 1%, but several metals' by up to 7%. Where a curve pauses, the mesh can also decide whether that pause counts as the first peak, and so change the value severalfold. Single points in a second code, our DFT code, on the same structures gave most peak stresses within 2%, and all over 1 GPa within 6%. A metal's first slope is less certain than its peak. In tests of a metal with a guest, the finer mesh moved changes from the pure host of under 20% by up to 2 percentage points, so a smaller change means little.", "peak_stress_GPa": {"r2SCAN": 23.7, "PBEsol": 22.5, "RPBE": 20.3}, "agreement": "The methods span 3.4 GPa, or 15% of their mean size.", "strain_at_the_peak_percent": {"r2SCAN": 12.5, "PBEsol": 11.2, "RPBE": 11.2}, "how_the_path_ends": {"r2SCAN, PBEsol and RPBE": "The stress passes through a smooth peak."}, "earlier_instability": "Whether a distortion that the path forbids sets in earlier wasn't tested. In r²SCAN, in the pure host, no tested phonon or long wave is clearly unstable at a strain of 12.5%, where the stress is 100% of its highest.", "pure_host_peak_stress_on_the_same_k_points_GPa": {"r2SCAN": 31.6, "PBEsol": 30.1, "RPBE": 27.4}, "change_from_the_pure_host_percent": {"r2SCAN": -24.8, "PBEsol": -25.5, "RPBE": -26.0}, "agreement_on_the_change": "The methods agree on the sign. They span 1.2 percentage points, or 5% of their mean size.", "unstrained_crystal": {"space_group": "Pm-3m (221)", "conventional_cell_to_which_the_indices_refer_as_a_mean_over_the_supercell": {"r2SCAN": {"a_ang": 3.169}, "PBEsol": {"a_ang": 3.148}, "RPBE": {"a_ang": 3.195}}, "volume_that_the_guest_adds_good_to_about_1_r2SCAN_ang3": 4.2, "structure_r2SCAN": {"cell_ang": [[0.0, 6.338, 0.0], [6.338, 0.0, 0.0], [0.0, 0.0, -6.338]], "atoms_ang": ["Mo 1.619 4.719 -4.719", "Mo 4.719 1.619 -4.719", "Mo 0.000 0.000 -3.169", "Mo 1.619 1.619 -1.619", "Mo 3.169 0.000 0.000", "Mo 0.000 3.169 0.000", "Mo 1.619 1.619 -4.719", "Mo 3.169 3.169 -3.169", "Mo 4.719 1.619 -1.619", "Mo 1.619 4.719 -1.619", "Mo 3.169 3.169 0.000", "Mo 4.719 4.719 -4.719", "Mo 0.000 3.169 -3.169", "Mo 3.169 0.000 -3.169", "Mo 4.719 4.719 -1.619", "In 0.000 0.000 0.000"]}}, "path_r2SCAN": {"columns": ["strain_percent", "stress_GPa", "energy_meV_per_atom", "volume_change_percent", "strain_along_x_percent", "strain_along_y_percent", "the_Mo–Mo_bond_that_stretches_most_ang"], "rows": ["0.0 | 0.0 | 0.0 | 0.0 | 0.0 | 0.0 | 3.238", "1.0 | 3.22 | 1.6 | 0.4 | -0.3 | -0.3 | 3.274", "2.5 | 7.69 | 9.7 | 1.1 | -0.7 | -0.7 | 3.33", "5.0 | 14.1 | 36.5 | 2.1 | -1.4 | -1.4 | 3.426", "7.5 | 19.2 | 76.7 | 3.1 | -2.1 | -2.1 | 3.523", "10.0 | 22.8 | 126.5 | 3.9 | -2.8 | -2.8 | 3.62", "11.2 | 23.5 | 153.5 | 4.1 | -3.3 | -3.3 | 3.677", "12.5 | 23.7 | 180.9 | 4.3 | -3.7 | -3.7 | 3.733", "15.0 | 23.1 | 234.4 | 4.6 | -4.6 | -4.6 | 3.844"]}, "path_PBEsol_strain_percent_and_stress_GPa": "0.0 0.0; 1.0 3.1; 2.5 7.43; 5.0 13.7; 7.5 18.7; 10.0 21.8; 11.2 22.5; 12.5 22.4; 15.0 21.6", "path_RPBE_strain_percent_and_stress_GPa": "0.0 -0.01; 1.0 2.84; 2.5 6.77; 5.0 12.4; 7.5 16.9; 10.0 19.7; 11.2 20.3; 12.5 20.2; 15.0 19.6", "at_the_highest_stress_r2SCAN": {"space_group": "P4/mmm (123)", "stresses_xx_yy_zz_yz_xz_xy_GPa_tension_positive": [0.01, 0.01, 23.7, 0.0, 0.0, 0.0], "bonds_in_the_cell_with_their_lengths_unstrained_and_here_ang": ["4 Mo–Mo: 3.24 to 3.73", "2 Mo–In: 3.17 to 3.57", "6 Mo–Mo: 3.17 to 3.57", "4 Mo–Mo: 3.10 to 3.40", "8 Mo–Mo: 2.73 to 2.84", "16 Mo–Mo: 2.76 to 2.85", "8 Mo–In: 2.80 to 2.87", "4 more sets", "12 Mo–Mo: 3.17 to 3.05", "4 Mo–In: 3.17 to 3.05", "8 Mo–Mo: 3.24 to 3.08"], "structure": {"cell_ang": [[0.0, 6.103, 0.0], [6.103, 0.0, 0.0], [0.0, 0.0, -7.13]], "atoms_ang": ["Mo 1.542 4.562 -5.264", "Mo 4.562 1.542 -5.264", "Mo 0.000 0.000 -3.565", "Mo 1.542 1.542 -1.866", "Mo 3.052 0.000 0.000", "Mo 0.000 3.052 0.000", "Mo 1.542 1.542 -5.264", "Mo 3.052 3.052 -3.565", "Mo 4.562 1.542 -1.866", "Mo 1.542 4.562 -1.866", "Mo 3.052 3.052 0.000", "Mo 4.562 4.562 -5.264", "Mo 0.000 3.052 -3.565", "Mo 3.052 0.000 -3.565", "Mo 4.562 4.562 -1.866", "In 0.000 0.000 0.000"]}}, "run_times": ["r²SCAN relaxation of the crystal, in VASP, 2 runs (1 atoms): 29 to 178 s each on 16 vCPUs (AMD EPYC).", "r²SCAN relaxations of the crystal with its guest, in VASP (16 atoms): 2,440 s on 32 vCPUs (AMD EPYC).", "r²SCAN relaxations along the path, in VASP, 5 runs (16 atoms): 277 to 1,567 s each on 32 vCPUs (AMD EPYC).", "r²SCAN relaxations along the path, in VASP, 2 runs (1 atoms): 404 to 839 s each on 16 vCPUs (AMD EPYC).", "r²SCAN phonons and stiffness of the unstrained crystal, in VASP (32 atoms): 2,504 s on 32 vCPUs (Intel Xeon).", "r²SCAN phonons and stiffness of the strained crystal, in VASP (32 atoms): 2,670 s on 32 vCPUs (Intel Xeon).", "r²SCAN single point at the peak, and a trial of moments, in VASP (16 atoms): 1,540 s on 32 vCPUs (AMD EPYC).", "PBEsol relaxation of the crystal, in VASP (16 atoms): 308 s on 32 vCPUs (AMD EPYC).", "PBEsol relaxations along the path, in VASP, 3 runs (16 atoms): 567 to 1,359 s each on 32 vCPUs (AMD EPYC, Intel Xeon).", "PBEsol relaxation of the crystal, in VASP (1 atoms): 20 s on 16 vCPUs (AMD EPYC).", "PBEsol relaxations along the path, in VASP (1 atoms): 135 s on 16 vCPUs (AMD EPYC).", "RPBE relaxation of the crystal, in VASP (16 atoms): 314 s on 32 vCPUs (AMD EPYC).", "RPBE relaxations along the path, in VASP, 4 runs (16 atoms): 586 to 1,437 s each on 32 vCPUs (AMD EPYC, Intel Xeon).", "RPBE relaxation of the crystal, in VASP (1 atoms): 20 s on 16 vCPUs (AMD EPYC).", "RPBE relaxations along the path, in VASP (1 atoms): 184 s on 16 vCPUs (AMD EPYC)."]}